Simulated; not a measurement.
{"series": "C at the grain boundaries of Ru (hcp)", "what_changes": "the boundary", "about": "These values are gathered from the members' own records, and the series may have further members that aren't given here. A pair of members is compared in the methods that have both. The methods disagree on it if two put it in opposite orders, each by more than any stated margin, and it's otherwise too close to tell if one is within that margin. Signs are counted likewise. A percentage is null where the mean size is within the margin. Agreement between methods doesn't show that they're right.", "quantities": [{"quantity": "segregation energy, in eV: the guest's lowest form at the boundary less its lowest in the bulk, so negative where it's bound", "methods_and_checks": ["r²SCAN relaxations, from a learned potential's search, with the other methods as single points on those structures, scaled to their own lattices. They're at 0 K, with one guest in a small periodic cell. In our tests on 14 cases in metals, twice the area moved the lowest segregation energy by 0.04 eV on average (6% of the mean size, and at most 0.20 eV), and the change in the work of separation by 0.05 eV on average (5% of the mean size, and at most 0.39 eV). Harder searches on other potentials found a form over 0.05 eV lower, in the bulk or at the boundary, in none of 40 random cases, and on the faces in 1 of 40. This sort missed its lab check, of segregation energies in metals. Differences between guests' enthalpies in one metal were off by 0.43 eV, or 139% of their measured size. The median of three of our higher-energy boundaries stood for a polycrystal. Ours is the lowest site's energy at 0 K, while a measurement is made hot, and averages over many sites."], "members": [{"member": "Σ13 (31-40)[0001] symmetric tilt boundary", "r²SCAN": -1.23, "PBEsol": -1.3, "RPBE": -1.06}, {"member": "(10-11)[1-210] symmetric tilt boundary", "r²SCAN": -0.45, "PBEsol": -0.45, "RPBE": -0.38}, {"member": "(11-22)[1-100] symmetric tilt boundary", "r²SCAN": -0.87, "PBEsol": -0.98, "RPBE": -0.79}, {"member": "(10-13)[1-210] symmetric tilt boundary", "r²SCAN": -1.34, "PBEsol": -1.43, "RPBE": -1.19}, {"member": "(10-12)[1-210] symmetric tilt boundary", "r²SCAN": -0.82, "PBEsol": -0.83, "RPBE": -0.7}, {"member": "(11-21)[1-100] symmetric tilt boundary", "r²SCAN": -0.34, "PBEsol": -0.32, "RPBE": -0.3}, {"member": "(20-21)[1-210] symmetric tilt boundary", "r²SCAN": -1.26, "PBEsol": -1.34, "RPBE": -1.15}, {"member": "Σ7 (0001) twist boundary", "r²SCAN": -1.36, "PBEsol": -1.35, "RPBE": -1.21}, {"member": "Σ7 (21-30)[0001] symmetric tilt boundary", "r²SCAN": -1.3, "PBEsol": -1.3, "RPBE": -1.13}, {"member": "(11-23)[1-100] symmetric tilt boundary", "r²SCAN": -1.21, "PBEsol": -1.27, "RPBE": -1.07}, {"member": "(21-31) twin boundary", "r²SCAN": -1.44, "PBEsol": -1.55, "RPBE": -1.27}, {"member": "(11-24)[1-100] symmetric tilt boundary", "r²SCAN": -1.43, "PBEsol": -1.47, "RPBE": -1.26}], "agreement": {"margin": 0.05, "all methods": {"on_each_member's_sign": {"agree": 12, "disagree": 0}, "on_each_pair's_order": {"agree": 50, "disagree": 0, "too_close_to_tell": 16}}, "PBEsol against r²SCAN": {"on_each_member's_sign": {"agree": 12, "disagree": 0}, "on_each_pair's_order": {"agree": 52, "disagree": 0, "too_close_to_tell": 14}, "mean_difference": -0.045, "mean_absolute_difference_as_percent_of_the_mean_size": 4.6, "mean_absolute_difference_in_changes_between_members_as_percent_of_their_mean_size": 13.7}, "RPBE against r²SCAN": {"on_each_member's_sign": {"agree": 12, "disagree": 0}, "on_each_pair's_order": {"agree": 56, "disagree": 0, "too_close_to_tell": 10}, "mean_difference": 0.128, "mean_absolute_difference_as_percent_of_the_mean_size": 11.8, "mean_absolute_difference_in_changes_between_members_as_percent_of_their_mean_size": 12.3}}}, {"quantity": "change in the ideal work of separation, in eV for each guest, when the boundary is parted into two free faces, with the guest in its lowest form on or just under either face", "methods_and_checks": ["r²SCAN relaxations, from a learned potential's search, with the other methods as single points on those structures, scaled to their own lattices. They're at 0 K, with one guest in a small periodic cell. In our tests on 14 cases in metals, twice the area moved the lowest segregation energy by 0.04 eV on average (6% of the mean size, and at most 0.20 eV), and the change in the work of separation by 0.05 eV on average (5% of the mean size, and at most 0.39 eV). Harder searches on other potentials found a form over 0.05 eV lower, in the bulk or at the boundary, in none of 40 random cases, and on the faces in 1 of 40. This sort passed its lab check, of the sign of a guest's effect on cohesion in metals. Most of those measurements are loose, and the size of the change is unchecked."], "members": [{"member": "Σ13 (31-40)[0001] symmetric tilt boundary", "note": "In r²SCAN and RPBE, on the faces, the cell without the guest is magnetic, which may be an artefact.", "r²SCAN": -0.4, "PBEsol": -0.31, "RPBE": -0.43}, {"member": "(10-11)[1-210] symmetric tilt boundary", "r²SCAN": -1.84, "PBEsol": -1.81, "RPBE": -1.67}, {"member": "(11-22)[1-100] symmetric tilt boundary", "note": "In r²SCAN, on the faces, the cell without the guest is magnetic, which may be an artefact.", "r²SCAN": -0.9, "PBEsol": -0.77, "RPBE": -0.79}, {"member": "(10-13)[1-210] symmetric tilt boundary", "note": "In r²SCAN, on the faces, the cell without the guest is magnetic, which may be an artefact.", "r²SCAN": -0.37, "PBEsol": -0.27, "RPBE": -0.34}, {"member": "(10-12)[1-210] symmetric tilt boundary", "r²SCAN": -1.09, "PBEsol": -1.04, "RPBE": -1.0}, {"member": "(11-21)[1-100] symmetric tilt boundary", "note": "In r²SCAN, on the faces, the cell without the guest is magnetic, which may be an artefact.", "r²SCAN": -1.38, "PBEsol": -1.34, "RPBE": -1.25}, {"member": "(20-21)[1-210] symmetric tilt boundary", "note": "In r²SCAN, on the faces, the cell without the guest is magnetic, which may be an artefact.", "r²SCAN": -0.89, "PBEsol": -0.78, "RPBE": -0.79}, {"member": "Σ7 (0001) twist boundary", "r²SCAN": -0.35, "PBEsol": -0.21, "RPBE": -0.32}, {"member": "Σ7 (21-30)[0001] symmetric tilt boundary", "note": "In r²SCAN, PBEsol and RPBE, on the faces, the cell without the guest is magnetic, which may be an artefact.", "r²SCAN": -0.34, "PBEsol": -0.36, "RPBE": -0.42}, {"member": "(11-23)[1-100] symmetric tilt boundary", "note": "In r²SCAN, on the faces, the cell without the guest is magnetic, which may be an artefact.", "r²SCAN": -0.66, "PBEsol": -0.56, "RPBE": -0.65}, {"member": "(21-31) twin boundary", "note": "In r²SCAN, on the faces, the cell without the guest is magnetic, which may be an artefact.", "r²SCAN": -0.55, "PBEsol": -0.49, "RPBE": -0.64}, {"member": "(11-24)[1-100] symmetric tilt boundary", "note": "In r²SCAN, on the faces, the cell without the guest is magnetic, which may be an artefact.", "r²SCAN": -0.39, "PBEsol": -0.38, "RPBE": -0.42}], "agreement": {"margin": 0.05, "all methods": {"on_each_member's_sign": {"agree": 12, "disagree": 0}, "on_each_pair's_order": {"agree": 54, "disagree": 0, "too_close_to_tell": 12}}, "PBEsol against r²SCAN": {"on_each_member's_sign": {"agree": 12, "disagree": 0}, "on_each_pair's_order": {"agree": 55, "disagree": 0, "too_close_to_tell": 11}, "mean_difference": 0.07, "mean_absolute_difference_as_percent_of_the_mean_size": 9.6, "mean_absolute_difference_in_changes_between_members_as_percent_of_their_mean_size": 11.1}, "RPBE against r²SCAN": {"on_each_member's_sign": {"agree": 12, "disagree": 0}, "on_each_pair's_order": {"agree": 54, "disagree": 0, "too_close_to_tell": 12}, "mean_difference": 0.0367, "mean_absolute_difference_as_percent_of_the_mean_size": 9.8, "mean_absolute_difference_in_changes_between_members_as_percent_of_their_mean_size": 18.9}}}]}